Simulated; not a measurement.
{"series": "Wet etching by H₃O⁺ (hydrolysis), with 3 further water molecules: SiF₂ in a ring of NH and SiH₂", "what_changes": "the ring's size", "about": "These values are gathered from the members' own records, and the series may have further members that aren't given here. A pair of members is compared in the methods that have both. The methods disagree on it if two put it in opposite orders, each by more than any stated margin, and it's otherwise too close to tell if one is within that margin. Signs are counted likewise. A percentage is null where the mean size is within the margin. Agreement between methods doesn't show that they're right.", "quantities": [{"quantity": "the free-energy barrier at 25 °C, in kJ/mol, as the largest rise from the separate reactants, their complex or an intermediate", "methods_and_checks": ["Each cluster is a free molecule, whose name gives the bond that breaks after a dash, or as atoms 1 and 2 of its SMILES, and one step's rate isn't a film's etch rate. The functionals' values are def2-TZVPD single points by PySCF 2.15.1, in SMD water unless another continuum is named, on B3LYP-D4's structures, which a learned potential proposed, and with B3LYP-D4's vibrations. Any CCSD(T) is Psi4 1.11's DLPNO, with MP2's correction to the basis limit and ωB97M-V's solvation. The separate reactants are the cluster alone, and the etchant with its waters, each at 1 mol/L but for water, which is pure. Every method's barrier is along the path whose top is the lowest found by ωB97M-V, though it may start from a minimum beside that path, and every method's highest free energy is on that same path, which needn't be the lowest by the other methods. These calculations missed their check against measurements. ωB97M-V's barriers are 13 kJ/mol (17%) off on average for molecules in water, and order 49 of 53 clearly different pairs rightly, but its differences are about as far off as the measured ones are large. Against films' etch rates it's 27 kJ/mol (30%) off for Si, Ge and their compounds, and 44 (54%) too low for metals' oxides. It orders only 24 of 35 clear pairs of films rightly, and wrongly makes nitride faster than silica in dilute HF, and Ge slower than Si in H₂O₂.", "Water's own path also runs in such a bath, so a barrier above water's doesn't mean that this etchant slows the step."], "members": [{"member": "SiF₂–NH in the ring SiF₂NH(SiH₂NH)", "note": "Direct. Its record lists a doubt.", "ωB97M-V": 40.3, "PBE0-D3(BJ)": 40.3, "r²SCAN-D4": 41.0, "LC-ωPBE-D3(BJ)": 43.5, "CCSD(T)": 39.0, "ωB97M-V in C-PCM": 39.9}, {"member": "SiF₂–NH in the ring SiF₂NH(SiH₂NH)₂", "note": "Associative.", "ωB97M-V": 58.4, "PBE0-D3(BJ)": 63.9, "r²SCAN-D4": 64.4, "LC-ωPBE-D3(BJ)": 60.3, "ωB97M-V in C-PCM": 62.0}, {"member": "SiF₂–NH in the ring SiF₂NH(SiH₂NH)₃", "note": "Associative. Its record lists a doubt.", "ωB97M-V": 52.9, "PBE0-D3(BJ)": 51.7, "r²SCAN-D4": 53.2, "LC-ωPBE-D3(BJ)": 53.7, "ωB97M-V in C-PCM": 48.1}], "agreement": {"margin": 4.0, "all methods": {"on_each_member's_sign": {"agree": 3, "disagree": 0}, "on_each_pair's_order": {"agree": 3, "disagree": 0}}, "PBE0-D3(BJ) against ωB97M-V": {"on_each_member's_sign": {"agree": 3, "disagree": 0}, "on_each_pair's_order": {"agree": 3, "disagree": 0}, "mean_difference": 1.43, "mean_absolute_difference_as_percent_of_the_mean_size": 4.4, "mean_absolute_difference_in_changes_between_members_as_percent_of_their_mean_size": 37.0}, "r²SCAN-D4 against ωB97M-V": {"on_each_member's_sign": {"agree": 3, "disagree": 0}, "on_each_pair's_order": {"agree": 3, "disagree": 0}, "mean_difference": 2.33, "mean_absolute_difference_as_percent_of_the_mean_size": 4.6, "mean_absolute_difference_in_changes_between_members_as_percent_of_their_mean_size": 31.5}, "LC-ωPBE-D3(BJ) against ωB97M-V": {"on_each_member's_sign": {"agree": 3, "disagree": 0}, "on_each_pair's_order": {"agree": 3, "disagree": 0}, "mean_difference": 1.97, "mean_absolute_difference_as_percent_of_the_mean_size": 3.9, "mean_absolute_difference_in_changes_between_members_as_percent_of_their_mean_size": 13.3}, "ωB97M-V in C-PCM against ωB97M-V": {"on_each_member's_sign": {"agree": 3, "disagree": 0}, "on_each_pair's_order": {"agree": 3, "disagree": 0}, "mean_difference": -0.533, "mean_absolute_difference_as_percent_of_the_mean_size": 5.8, "mean_absolute_difference_in_changes_between_members_as_percent_of_their_mean_size": 46.4}}}, {"quantity": "the path's highest free energy above the separate reactants at 25 °C, in kJ/mol", "methods_and_checks": ["Each cluster is a free molecule, whose name gives the bond that breaks after a dash, or as atoms 1 and 2 of its SMILES, and one step's rate isn't a film's etch rate. The functionals' values are def2-TZVPD single points by PySCF 2.15.1, in SMD water unless another continuum is named, on B3LYP-D4's structures, which a learned potential proposed, and with B3LYP-D4's vibrations. Any CCSD(T) is Psi4 1.11's DLPNO, with MP2's correction to the basis limit and ωB97M-V's solvation. The separate reactants are the cluster alone, and the etchant with its waters, each at 1 mol/L but for water, which is pure. Every method's barrier is along the path whose top is the lowest found by ωB97M-V, though it may start from a minimum beside that path, and every method's highest free energy is on that same path, which needn't be the lowest by the other methods. These calculations missed their check against measurements. ωB97M-V's barriers are 13 kJ/mol (17%) off on average for molecules in water, and order 49 of 53 clearly different pairs rightly, but its differences are about as far off as the measured ones are large. Against films' etch rates it's 27 kJ/mol (30%) off for Si, Ge and their compounds, and 44 (54%) too low for metals' oxides. It orders only 24 of 35 clear pairs of films rightly, and wrongly makes nitride faster than silica in dilute HF, and Ge slower than Si in H₂O₂.", "Water's own path also runs in such a bath, so a barrier above water's doesn't mean that this etchant slows the step."], "members": [{"member": "SiF₂–NH in the ring SiF₂NH(SiH₂NH)", "ωB97M-V": 40.3, "PBE0-D3(BJ)": 40.3, "r²SCAN-D4": 41.0, "LC-ωPBE-D3(BJ)": 43.5, "CCSD(T)": 39.0, "ωB97M-V in C-PCM": 39.9}, {"member": "SiF₂–NH in the ring SiF₂NH(SiH₂NH)₂", "ωB97M-V": 58.4, "PBE0-D3(BJ)": 63.9, "r²SCAN-D4": 64.4, "LC-ωPBE-D3(BJ)": 60.3, "ωB97M-V in C-PCM": 61.2}, {"member": "SiF₂–NH in the ring SiF₂NH(SiH₂NH)₃", "ωB97M-V": 52.9, "PBE0-D3(BJ)": 51.7, "r²SCAN-D4": 53.2, "LC-ωPBE-D3(BJ)": 53.7, "ωB97M-V in C-PCM": 48.1}], "agreement": {"margin": 4.0, "all methods": {"on_each_member's_sign": {"agree": 3, "disagree": 0}, "on_each_pair's_order": {"agree": 3, "disagree": 0}}, "PBE0-D3(BJ) against ωB97M-V": {"on_each_member's_sign": {"agree": 3, "disagree": 0}, "on_each_pair's_order": {"agree": 3, "disagree": 0}, "mean_difference": 1.43, "mean_absolute_difference_as_percent_of_the_mean_size": 4.4, "mean_absolute_difference_in_changes_between_members_as_percent_of_their_mean_size": 37.0}, "r²SCAN-D4 against ωB97M-V": {"on_each_member's_sign": {"agree": 3, "disagree": 0}, "on_each_pair's_order": {"agree": 3, "disagree": 0}, "mean_difference": 2.33, "mean_absolute_difference_as_percent_of_the_mean_size": 4.6, "mean_absolute_difference_in_changes_between_members_as_percent_of_their_mean_size": 31.5}, "LC-ωPBE-D3(BJ) against ωB97M-V": {"on_each_member's_sign": {"agree": 3, "disagree": 0}, "on_each_pair's_order": {"agree": 3, "disagree": 0}, "mean_difference": 1.97, "mean_absolute_difference_as_percent_of_the_mean_size": 3.9, "mean_absolute_difference_in_changes_between_members_as_percent_of_their_mean_size": 13.3}, "ωB97M-V in C-PCM against ωB97M-V": {"on_each_member's_sign": {"agree": 3, "disagree": 0}, "on_each_pair's_order": {"agree": 3, "disagree": 0}, "mean_difference": -0.8, "mean_absolute_difference_as_percent_of_the_mean_size": 5.3, "mean_absolute_difference_in_changes_between_members_as_percent_of_their_mean_size": 42.0}}}]}